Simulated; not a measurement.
{"formula": "Ba6Zn6HfS14", "space_group": "I4/mcm", "property": "band gap", "method": {"name": "HSE06, without phonons or spin–orbit coupling, but for the values that name the coupling", "program": "dft", "known_error": "In our tests on 150 semiconductors to which it gave 1 to 4 eV, HSE06 missed the measured gap by 0.3 eV on average, and was up to about 1 eV too narrow in ionic ones."}, "notes": ["The change that spin–orbit coupling makes to the gap is from HSE06 made self-consistent with it.", "HSE06's band edges weren't searched for again with the coupling, so its gap with that may really be narrower.", "In our tests on 16 gaps under 4 eV, HSE06 with the coupling was 0.2 eV narrower than measured on average, and it can be 1 eV narrower in an ionic crystal."], "caution": "The crystal's structure or ground state is in some doubt; see the notes after the results.", "values": {"band_gap_eV": 3.01, "gap_type": "direct", "valence_top_at": "Γ", "conduction_bottom_at": "Γ", "least_direct_gap_eV": 3.01, "band_gap_with_spin_orbit_eV": 2.9, "least_direct_gap_with_spin_orbit_eV": 2.9}, "structure": {"cell": {"a": 16.4, "c": 9.85}, "sites": [["Ba", "8h", 0.2295, 0.7295, 0], ["Ba", "16j", 0.1975, 0, 0.25], ["Zn", "8h", 0.3827, 0.8827, 0], ["Zn", "16l", 0.0889, 0.5889, 0.1499], ["Hf", "4c", 0, 0, 0], ["S", "4a", 0, 0, 0.25], ["S", "4b", 0, 0.5, 0.25], ["S", "16k", 0.0155, 0.6721, 0], ["S", "16k", 0.1112, 0.1117, 0], ["S", "16l", 0.1678, 0.6678, 0.2916]], "relaxed_in": "r²SCAN", "starting_structure": "a guess, made by putting other elements into another crystal's structure, and relaxing or resizing it with learned potentials"}, "ground_state": {"method": "r²SCAN", "program": "dft", "energy_above_hull_meV_per_atom": 3, "band_gap_eV": 2.41, "band_gap_with_spin_orbit_eV": 2.3, "magnetic_order": "none"}, "notes_on_the_results": {"notes": ["The remaining notes are on the crystal's structure and ground state.", "The ground state's band edges weren't searched for again with spin–orbit coupling, so its gap with that may be too wide."]}, "run_times": {"this_property": ["HSE06 single point with band energies (54 atoms, 3 k-points, bands at 4 k-points): 85 s on 32 vCPUs (Intel Xeon).", "HSE06 single point (54 atoms, 3 k-points): 40 s on 32 vCPUs (Intel Xeon).", "HSE06+SOC single point (54 atoms, 3 k-points): 3.6 min on 32 vCPUs (Intel Xeon).", "Together these used 3.0 vCPU-hours."]}}